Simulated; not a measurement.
{"material": "I-42d SiO₂(100) on I4/mmm Ba₄As₂O(001)", "family": "junctions of semiconductors and insulators", "design": {"substrate": "Ba4As2O", "film": "SiO2 I-42d", "fit": 1}, "method": "One abrupt interface between two stoichiometric slabs in vacuum, at 0 K, with the film strained to the substrate. Indices are on the axes of each space group's standard setting. Each crystal was relaxed beforehand in r²SCAN+rVV10 in VASP. The learned potential PET-MAD ranked its faces and endings, and with D3 chose the arrangement, and but for magnetic metals and some other magnets set the film's thinning and inner displacements and each slab's far face, which DFT holds as they are. r²SCAN+rVV10 in our DFT code (PAW, 480 eV, dipole correction) relaxed up to 6 Å on each side of the interface, and the same atoms of each slab alone, for up to three pairs of endings. The values are those of the pair with the highest work of separation less the cost of its two cuts, which is the potential's less what the bare slabs gain in DFT. That pair's bare film is then compared, by its shape, with a table, made once beforehand, of the substrates that this library's calculations relaxed for the same cut of its face. Here the most like of them lies clearly above the lowest in a cell that tiles this one, of those with no more paired anions. So the film is also started from that lowest slab, strained to fit, and relaxed and run in the same way as the search's. It ends 0.84 J/m² lower, so the work of separation, the film's bare levels and the dipole are that film's. The field that carries the film's band edges to the interface in the joined cell is still fitted with the search's own film. Band edges are those of the unstrained bulk crystals in HSE06, plus any spin–orbit shift, lined up by the atoms' potentials in each slab's middle, and followed to the interface along any field there. The spin–orbit shifts of Ba₄As₂O are from r²SCAN in VASP.", "check_against_measurements": {"summary": "The valence offsets were compared with published measurements on 103 pairs, whatever face was measured, and the conduction offsets on 40, many of them derived from measured gaps. They were 0.91 and 0.93 eV off (root mean square). Half of the valence offsets were within 0.38 eV, but 19 missed by over 1 eV, and the worst by 3.9 eV. Sorted afterwards, those with a face that is said to be made neutral by a partly filled plane, or with a warning of a field, did no better than predicting no change, and those with a gap of over 6 eV were about 1.2 eV off. The work and the dipole are unchecked. About a fifth of the library was added after this comparison: most of its magnets, ordered alloys and semimetals, every crystal of over 24 atoms, and those with Pr, Nd or a noble gas.", "properties": {"valence offset": {"bar": "missed, with a mean error in a change of 0.92 eV, against a bar of 0.35 and 1.76 for predicting no change", "least_change_taken_as_resolved": "0.95 eV"}, "conduction offset": {"bar": "missed, with a mean error in a change of 0.70 eV, against a bar of 0.35 and 1.42 for predicting no change", "least_change_taken_as_resolved": "0.95 eV"}}}, "known_limit": "Our DFT code often warns that a k-mesh, which is shifted off Γ, lacks the crystal's symmetry. For 107 bulk crystals with that warning, the HSE06 gaps were within 0.1 eV of VASP's. Its effect on the slabs is untested.", "warnings": ["Nothing tests how far the two crystals would react in time, or whether this interface could be grown. Other faces, endings or oxygen contents can give very different values."], "caution": "Some of these results are doubtful; see the notes after them.", "substrate": {"formula": "Ba4As2O", "space_group": "I4/mmm", "lattice_lengths_A": [5.136, 5.136, 17.242], "face": "(001)", "cells_in_the_ending": 1, "outer_planes_before_relaxing": "Ba, As at 0.7 Å", "on_the_relaxed_bare_face": "each element's outermost atom lies at a depth of 0.0 Å for Ba, 0.7 Å for As and 2.5 Å for O", "hse06_gap_eV": 1.13, "r2scan_rvv10_gap_without_spin_orbit_coupling_eV": 0.94, "spin_orbit_coupling_included": true, "bare_ionisation_energy_eV": 3.34, "bare_electron_affinity_eV": 2.2}, "film": {"formula": "SiO2", "space_group": "I-42d", "lattice_lengths_A": [4.886, 4.886, 7.298], "face": "(100)", "cells_in_the_ending": 1, "outer_planes_before_relaxing": "O, O at 0.7 Å, Si₂ at 1.2 Å, O at 1.7 Å (the cut goes through a plane of O₂, and leaves it partly filled, with O)", "on_the_relaxed_bare_face": "each element's outermost atom lies at a depth of 0.0 Å for O and 1.2 Å for Si", "note": "The lattice lengths are the unstrained crystal's, and the bare levels the strained film's.", "hse06_gap_eV": 7.83, "r2scan_rvv10_gap_without_spin_orbit_coupling_eV": 6.53, "spin_orbit_coupling_included": false, "bare_ionisation_energy_eV": 9.84, "bare_electron_affinity_eV": 2.01}, "fit": "3 cells of SiO₂(100) on 4 of Ba₄As₂O(001), with [001] along [1-10], in 105.5 Å² and 228 atoms; the film is strained by −0.5% and −0.9% in the plane and −0.2% along its normal", "values": {"valence_offset_eV": -4.8, "conduction_offset_eV": 1.89, "work_of_separation_J_per_m2": 0.87, "shortest_distance_across_A": 2.32, "interface_dipole_eV": 1.7, "alignment": "straddling (type I), with the lower conduction edge in Ba₄As₂O and the higher valence edge in Ba₄As₂O"}, "standard_errors": {}, "definitions": {"valence_offset_eV": "The film's valence edge less the substrate's.", "conduction_offset_eV": "The film's conduction edge less the substrate's.", "work_of_separation_J_per_m2": "The energy to part the interface into two relaxed slabs, with the film still strained.", "shortest_distance_across_A": "The shortest distance between an atom of the substrate and one of the film.", "interface_dipole_eV": "How far joining raises the film's levels against the substrate's, from where a common vacuum level puts them."}, "search": ["the learned potential PET-MAD, with D3's dispersion, relaxed 32 placings, and has a work of separation of 1.73 J/m² for this one, against its own bare slabs", "Ba₄As₂O ends, before relaxing and in one cell of its face, in Ba, As at 0.7 Å", "SiO₂ ends, before relaxing and in one cell of its face, in O, O at 0.7 Å, Si₂ at 1.2 Å, O at 1.7 Å (the cut goes through a plane of O₂, and leaves it partly filled, with O)"], "other_endings": [], "bonding": "shortest distance across 2.32 Å (Si–As, the film's atom first); contacts within 1.17 times their covalent radii and 0.7 Å of both atoms' shortest: Si–As 1.9 per nm² at 2.32–2.34 Å, O–Ba 14.2 per nm² at 2.42–3.14 Å, Si–Ba 1.9 per nm² at 3.21–3.23 Å", "structure": {"cell_A": [[5.136, 5.136, 0.0], [-10.272, 10.272, 0.0], [0.0, 0.0, 57.6]], "symbols": "Ba As Ba Ba O As Ba Ba As Ba Ba O As Ba Ba As Ba Ba O As Ba Ba As Ba Ba O As Ba Ba As Ba Ba O As Ba Ba As Ba Ba O As Ba Ba As Ba Ba O As Ba Ba As Ba Ba O As Ba Ba As Ba Ba O As Ba Ba As Ba Ba O As Ba Ba As Ba Ba O As Ba Ba As Ba Ba O As Ba O O Si Si O O O O Si Si O O O O Si Si O O O O Si Si O O O O Si Si O O O O Si Si O O O O Si Si O O O O Si Si O O O O Si Si O O O O Si Si O O O O Si Si O O O O Si Si O O O O Si Si O O O O Si Si O O O O Si Si O O O O Si Si O O O O Si Si O O O O Si Si O O O O Si Si O O O O Si Si O O O O Si Si O O O O Si Si O O O O Si Si O O O O Si Si O O", "substrate_atoms": 84, "positions_from_the_learned_potential_A": [[-5.13, 5.15, 6.64], [-2.57, 7.7, 7.37], [-2.57, 5.14, 9.62], [-5.14, 7.71, 9.62], [-5.13, 5.14, 9.21], [-2.57, 7.7, 12.11], [-5.14, 5.14, 12.79], [-2.57, 7.7, 15.37], [-5.14, 5.14, 16.05], [-5.14, 7.7, 18.39], [-2.57, 5.14, 18.39], [-2.57, 7.7, 18.39], [-5.14, 5.14, 20.73], [-2.57, 7.7, 21.41], [-5.14, 5.14, 23.99], [-2.57, 7.7, 24.67], [-2.61, 4.9, 27.17], [-4.95, 7.68, 26.91], [-0.03, 10.28, 26.6], [-2.58, 7.51, 28.93], [-3.65, 6.09, 31.62], [-5.13, 10.29, 6.64], [-2.57, 12.84, 7.37], [-2.57, 10.27, 9.62], [-5.14, 12.85, 9.62], [-5.13, 10.28, 9.21], [-7.7, 7.7, 12.11], [-5.14, 10.27, 12.79], [-7.7, 7.7, 15.37], [-5.14, 10.27, 16.05], [-5.14, 12.84, 18.39], [-2.57, 10.27, 18.39], [-7.7, 7.7, 18.39], [-5.14, 10.27, 20.73], [-7.7, 7.7, 21.41], [-5.14, 10.27, 23.99], [-7.7, 7.7, 24.67], [-2.49, 10.36, 27.58], [-5.09, 12.89, 27.31], [-5.2, 10.39, 26.94], [-2.86, 12.43, 30.12], [-6.02, 9.93, 30.54], [0.0, 0.01, 6.64], [2.56, 2.57, 7.37], [-7.71, 10.27, 9.62], [-0.0, 2.57, 9.62], [0.0, 0.0, 9.21], [2.57, 2.57, 12.11], [0.0, 0.0, 12.79], [2.57, 2.57, 15.37], [0.0, 0.0, 16.05], [0.0, 2.57, 18.39], [-7.7, 10.27, 18.39], [2.57, 2.57, 18.39], [0.0, 0.0, 20.73], [2.57, 2.57, 21.41], [0.0, 0.0, 23.99], [2.57, 2.57, 24.67], [-7.7, 10.15, 26.77], [0.1, 2.58, 26.91], [-5.12, 15.38, 26.54], [3.66, 5.54, 30.21], [0.19, 2.7, 31.91], [0.0, 5.15, 6.64], [2.56, 7.7, 7.37], [2.57, 5.14, 9.62], [-0.0, 7.71, 9.62], [0.0, 5.14, 9.21], [-2.57, 2.57, 12.11], [0.0, 5.14, 12.79], [-2.57, 2.57, 15.37], [0.0, 5.14, 16.05], [0.0, 7.7, 18.39], [2.57, 5.14, 18.39], [-2.57, 2.57, 18.39], [0.0, 5.14, 20.73], [-2.57, 2.57, 21.41], [0.0, 5.14, 23.99], [-2.57, 2.57, 24.67], [2.6, 5.33, 27.02], [-0.24, 7.72, 26.69], [0.09, 5.12, 26.6], [-1.98, 2.7, 29.42], [0.22, 6.74, 30.12], [4.04, 5.28, 50.96], [-7.69, 9.71, 50.3], [-7.7, 8.05, 49.91], [-8.15, 10.82, 49.31], [0.69, 1.14, 49.16], [-7.05, 11.6, 48.49], [-3.51, 13.34, 48.54], [3.04, 3.92, 47.87], [-6.89, 12.73, 47.31], [2.97, 5.46, 47.35], [-5.36, 12.63, 46.81], [3.99, 5.61, 46.11], [-7.9, 12.37, 46.11], [-7.95, 9.85, 45.44], [-0.89, 1.5, 44.89], [-8.16, 11.35, 44.89], [0.62, 1.29, 44.34], [-7.13, 11.6, 43.67], [-3.62, 13.23, 43.67], [3.18, 3.85, 43.0], [-6.88, 12.63, 42.45], [-3.88, 12.2, 42.45], [-5.38, 12.42, 41.9], [4.0, 5.61, 41.23], [-7.9, 12.37, 41.23], [-7.95, 9.85, 40.56], [-0.89, 1.5, 40.01], [-8.16, 11.35, 40.01], [0.62, 1.29, 39.46], [-7.13, 11.6, 38.79], [-3.62, 13.23, 38.79], [3.18, 3.85, 38.12], [-6.88, 12.63, 37.57], [-3.88, 12.2, 37.57], [-5.39, 12.41, 37.02], [3.93, 5.5, 36.24], [-7.93, 12.34, 36.38], [-8.15, 9.83, 35.5], [-0.98, 1.43, 35.07], [-8.19, 11.39, 35.12], [0.58, 1.49, 34.58], [-7.15, 11.7, 33.95], [-3.43, 13.23, 33.58], [3.35, 3.81, 32.89], [-6.79, 12.48, 32.57], [-3.64, 12.17, 32.34], [-5.28, 12.06, 32.17], [-7.74, 12.01, 31.38], [0.61, 8.7, 50.96], [-0.84, 2.86, 50.3], [-0.85, 1.2, 49.91], [-1.3, 3.97, 49.31], [-2.73, 4.56, 49.16], [-0.2, 4.75, 48.49], [3.34, 6.49, 48.54], [-0.39, 7.34, 47.87], [-0.04, 5.88, 47.31], [-0.45, 8.88, 47.35], [1.48, 5.78, 46.81], [0.57, 9.03, 46.11], [-1.05, 5.52, 46.11], [-1.1, 3.0, 45.44], [-4.31, 4.92, 44.89], [-1.31, 4.5, 44.89], [-2.81, 4.72, 44.34], [-0.28, 4.75, 43.67], [3.23, 6.38, 43.67], [-0.24, 7.28, 43.0], [-0.03, 5.78, 42.45], [2.97, 5.36, 42.45], [1.47, 5.57, 41.9], [0.57, 9.03, 41.23], [-1.05, 5.53, 41.23], [-1.1, 3.0, 40.56], [-4.31, 4.92, 40.01], [-1.31, 4.5, 40.01], [-2.81, 4.72, 39.46], [-0.28, 4.75, 38.79], [3.23, 6.38, 38.79], [-0.24, 7.28, 38.12], [-0.03, 5.78, 37.57], [2.97, 5.36, 37.57], [1.47, 5.58, 37.0], [0.57, 9.04, 36.35], [-1.14, 5.42, 36.46], [-1.48, 2.83, 35.69], [-4.39, 4.96, 35.15], [-1.47, 4.39, 35.29], [-2.86, 4.82, 34.59], [-0.27, 4.5, 34.19], [3.44, 6.33, 33.6], [-0.13, 7.2, 33.8], [-0.13, 5.74, 33.14], [2.94, 5.3, 32.41], [1.31, 5.39, 32.41], [-1.15, 5.52, 31.94], [-2.81, 12.13, 50.96], [-4.26, 6.29, 50.3], [-4.27, 4.63, 49.91], [-4.73, 7.4, 49.31], [-6.16, 7.99, 49.16], [-3.62, 8.17, 48.49], [-0.08, 9.92, 48.54], [-3.81, 10.77, 47.87], [-3.46, 9.31, 47.31], [-3.88, 12.3, 47.35], [-1.94, 9.21, 46.81], [-2.86, 12.46, 46.11], [-4.48, 8.95, 46.11], [-4.52, 6.42, 45.44], [-7.73, 8.35, 44.89], [-4.73, 7.92, 44.89], [-6.23, 8.14, 44.34], [-3.71, 8.18, 43.67], [-0.2, 9.81, 43.67], [-3.67, 10.7, 43.0], [-3.45, 9.2, 42.45], [-0.45, 8.78, 42.45], [-1.95, 9.0, 41.9], [-2.85, 12.46, 41.23], [-4.48, 8.95, 41.23], [-4.52, 6.42, 40.56], [-7.73, 8.35, 40.01], [-4.73, 7.92, 40.01], [-6.23, 8.14, 39.46], [-3.71, 8.18, 38.79], [-0.2, 9.81, 38.79], [-3.67, 10.7, 38.12], [-3.45, 9.2, 37.57], [-0.45, 8.78, 37.57], [-1.96, 8.98, 37.01], [-2.96, 12.48, 36.24], [-4.59, 8.97, 36.46], [-4.63, 6.44, 35.7], [-7.78, 8.33, 34.99], [-4.77, 7.98, 35.22], [-6.22, 8.23, 34.58], [-3.59, 8.3, 34.18], [-0.19, 9.83, 33.86], [-3.19, 10.74, 33.0], [-3.3, 9.13, 32.8], [-0.27, 8.55, 32.76], [-1.87, 8.54, 32.33], [-4.44, 8.67, 31.79]], "relaxed_positions_A": [[-5.13, 5.15, 6.64], [-2.57, 7.7, 7.37], [-2.57, 5.14, 9.62], [-5.14, 7.71, 9.62], [-5.13, 5.14, 9.21], [-2.57, 7.7, 12.11], [-5.14, 5.14, 12.79], [-2.57, 7.7, 15.37], [-5.14, 5.14, 16.05], [-5.14, 7.7, 18.39], [-2.57, 5.14, 18.39], [-2.57, 7.7, 18.39], [-5.14, 5.14, 20.73], [-2.57, 7.7, 21.41], [-5.14, 5.14, 23.99], [-2.57, 7.7, 24.67], [-2.63, 4.91, 27.2], [-4.93, 7.73, 26.92], [-0.03, 10.34, 26.65], [-2.51, 7.53, 28.93], [-3.65, 6.18, 31.6], [-5.13, 10.29, 6.64], [-2.57, 12.84, 7.37], [-2.57, 10.27, 9.62], [-5.14, 12.85, 9.62], [-5.13, 10.28, 9.21], [-7.7, 7.7, 12.11], [-5.14, 10.27, 12.79], [-7.7, 7.7, 15.37], [-5.14, 10.27, 16.05], [-5.14, 12.84, 18.39], [-2.57, 10.27, 18.39], [-7.7, 7.7, 18.39], [-5.14, 10.27, 20.73], [-7.7, 7.7, 21.41], [-5.14, 10.27, 23.99], [-7.7, 7.7, 24.67], [-2.45, 10.4, 27.75], [-5.07, 12.96, 27.5], [-5.29, 10.41, 27.48], [-2.86, 12.57, 30.17], [-5.87, 10.05, 30.29], [0.0, 0.01, 6.64], [2.56, 2.57, 7.37], [-7.71, 10.27, 9.62], [-0.0, 2.57, 9.62], [0.0, 0.0, 9.21], [2.57, 2.57, 12.11], [0.0, 0.0, 12.79], [2.57, 2.57, 15.37], [0.0, 0.0, 16.05], [0.0, 2.57, 18.39], [-7.7, 10.27, 18.39], [2.57, 2.57, 18.39], [0.0, 0.0, 20.73], [2.57, 2.57, 21.41], [0.0, 0.0, 23.99], [2.57, 2.57, 24.67], [-7.7, 10.22, 26.71], [0.04, 2.59, 26.88], [-5.11, 15.39, 26.57], [3.75, 5.44, 30.18], [0.2, 2.64, 31.85], [0.0, 5.15, 6.64], [2.56, 7.7, 7.37], [2.57, 5.14, 9.62], [-0.0, 7.71, 9.62], [0.0, 5.14, 9.21], [-2.57, 2.57, 12.11], [0.0, 5.14, 12.79], [-2.57, 2.57, 15.37], [0.0, 5.14, 16.05], [0.0, 7.7, 18.39], [2.57, 5.14, 18.39], [-2.57, 2.57, 18.39], [0.0, 5.14, 20.73], [-2.57, 2.57, 21.41], [0.0, 5.14, 23.99], [-2.57, 2.57, 24.67], [2.6, 5.29, 26.94], [-0.23, 7.76, 26.66], [0.07, 5.15, 26.7], [-2.01, 2.61, 29.44], [0.23, 6.41, 29.96], [4.03, 5.26, 50.92], [-7.7, 9.69, 50.26], [-7.71, 8.03, 49.87], [-8.16, 10.8, 49.27], [0.68, 1.12, 49.12], [-7.06, 11.58, 48.45], [-3.51, 13.32, 48.49], [3.03, 3.9, 47.83], [-6.89, 12.71, 47.26], [2.96, 5.44, 47.31], [-5.37, 12.61, 46.77], [3.98, 5.59, 46.07], [-7.91, 12.35, 46.07], [-7.96, 9.83, 45.39], [-0.89, 1.48, 44.84], [-8.16, 11.33, 44.84], [0.61, 1.27, 44.3], [-7.14, 11.58, 43.63], [-3.63, 13.21, 43.62], [3.17, 3.84, 42.96], [-6.88, 12.61, 42.41], [-3.88, 12.18, 42.41], [-5.38, 12.4, 41.86], [3.99, 5.59, 41.19], [-7.91, 12.35, 41.19], [-7.96, 9.83, 40.52], [-0.89, 1.48, 39.97], [-8.16, 11.33, 39.97], [0.61, 1.27, 39.42], [-7.14, 11.58, 38.75], [-3.63, 13.21, 38.75], [3.17, 3.84, 38.08], [-6.88, 12.61, 37.53], [-3.88, 12.18, 37.53], [-5.39, 12.4, 36.99], [3.92, 5.49, 36.22], [-7.94, 12.33, 36.35], [-8.16, 9.81, 35.54], [-0.99, 1.4, 35.02], [-8.2, 11.35, 35.09], [0.57, 1.46, 34.56], [-7.16, 11.63, 33.92], [-3.49, 13.24, 33.6], [3.34, 3.74, 32.94], [-6.79, 12.43, 32.54], [-3.63, 12.19, 32.32], [-5.27, 12.01, 32.17], [-7.74, 12.0, 31.34], [0.6, 8.68, 50.92], [-0.85, 2.84, 50.26], [-0.86, 1.18, 49.87], [-1.31, 3.95, 49.27], [-2.74, 4.54, 49.12], [-0.21, 4.73, 48.45], [3.33, 6.47, 48.49], [-0.4, 7.33, 47.83], [-0.05, 5.87, 47.26], [-0.46, 8.86, 47.31], [1.48, 5.76, 46.77], [0.56, 9.01, 46.07], [-1.06, 5.5, 46.07], [-1.11, 2.98, 45.39], [-4.32, 4.9, 44.84], [-1.32, 4.48, 44.84], [-2.82, 4.7, 44.3], [-0.29, 4.73, 43.63], [3.22, 6.36, 43.62], [-0.25, 7.26, 42.96], [-0.04, 5.76, 42.41], [2.96, 5.34, 42.41], [1.46, 5.55, 41.86], [0.56, 9.01, 41.19], [-1.06, 5.51, 41.19], [-1.11, 2.98, 40.52], [-4.32, 4.9, 39.97], [-1.32, 4.48, 39.97], [-2.82, 4.7, 39.42], [-0.29, 4.73, 38.75], [3.22, 6.36, 38.75], [-0.25, 7.26, 38.08], [-0.04, 5.76, 37.53], [2.96, 5.34, 37.53], [1.46, 5.56, 36.97], [0.56, 9.04, 36.31], [-1.15, 5.4, 36.43], [-1.48, 2.82, 35.64], [-4.39, 4.94, 35.09], [-1.45, 4.38, 35.23], [-2.85, 4.81, 34.56], [-0.25, 4.5, 34.15], [3.42, 6.28, 33.58], [-0.11, 7.18, 33.74], [-0.11, 5.72, 33.07], [2.96, 5.22, 32.37], [1.33, 5.34, 32.35], [-1.15, 5.46, 31.9], [-2.82, 12.11, 50.92], [-4.27, 6.27, 50.26], [-4.28, 4.61, 49.87], [-4.74, 7.38, 49.27], [-6.17, 7.97, 49.12], [-3.63, 8.15, 48.45], [-0.09, 9.9, 48.49], [-3.82, 10.75, 47.83], [-3.47, 9.29, 47.26], [-3.89, 12.29, 47.31], [-1.95, 9.19, 46.77], [-2.86, 12.44, 46.07], [-4.48, 8.93, 46.07], [-4.53, 6.4, 45.39], [-7.74, 8.33, 44.84], [-4.74, 7.9, 44.84], [-6.24, 8.12, 44.3], [-3.72, 8.16, 43.63], [-0.2, 9.79, 43.62], [-3.68, 10.68, 42.96], [-3.46, 9.18, 42.41], [-0.46, 8.76, 42.41], [-1.96, 8.98, 41.86], [-2.86, 12.44, 41.19], [-4.48, 8.93, 41.19], [-4.53, 6.4, 40.52], [-7.74, 8.33, 39.97], [-4.74, 7.9, 39.97], [-6.24, 8.12, 39.42], [-3.72, 8.16, 38.75], [-0.2, 9.79, 38.75], [-3.68, 10.68, 38.08], [-3.46, 9.18, 37.53], [-0.46, 8.76, 37.53], [-1.97, 8.96, 36.98], [-2.96, 12.45, 36.22], [-4.6, 8.95, 36.44], [-4.64, 6.44, 35.64], [-7.81, 8.33, 34.97], [-4.79, 7.98, 35.17], [-6.25, 8.22, 34.56], [-3.62, 8.33, 34.13], [-0.17, 9.8, 33.8], [-3.14, 10.77, 33.0], [-3.3, 9.18, 32.75], [-0.26, 8.52, 32.67], [-1.88, 8.51, 32.32], [-4.43, 8.75, 31.73]], "largest_force_eV_per_A": 0.079}, "notes_on_the_results": {"warnings": ["Alone, the slab of SiO₂ has states deep in its gap, as a face that isn't fully reconstructed does. Its bare levels, the dipole and the work may therefore be far from a real surface's, and so may the line-up where the crystals hardly bond.", "The joined cell has rearranged, moving an atom of Ba in Ba₄As₂O by 3.2 Å, and another search could end elsewhere.", "The crystals have begun to react or mix, and the values include that. These atoms have lost at least half of their shortest bonds to their own crystal, and are bonded to the other: 2 Ba of Ba₄As₂O (from O to O).", "Alone, the slab of SiO₂ has rearranged, moving an atom of O by 2.2 Å. Its bare levels are that slab's, and the work is measured against it.", "The joined cell is the search's own, and wasn't started again from the lower bare film, so it may not be the lowest. A lower one would have a higher work, and could have another line-up and dipole.", "The comparison with measurements had each search's own bare slabs and joined cell, so it doesn't test a work that is found this way."]}, "run_times": ["structure search with the learned potential PET-MAD and D3 (228 atoms): 876 s on 16 vCPUs (AMD EPYC).", "r²SCAN+rVV10 potentials and edges of a bulk crystal in our DFT code, 2 runs (6 to 7 atoms): 6 s each on 16 vCPUs (AMD EPYC).", "HSE06 band edges of a bulk crystal in our DFT code, 2 runs (6 to 7 atoms): 8 to 10 s each on 16 vCPUs (AMD EPYC).", "r²SCAN+rVV10 relaxation of a slab in our DFT code, 3 runs (84 to 228 atoms): 147 to 1,025 s each on 16 vCPUs (AMD EPYC).", "r²SCAN+rVV10 single point of a slab in our DFT code, 3 runs (84 to 228 atoms): 71 to 334 s each on 16 vCPUs (AMD EPYC).", "r²SCAN+rVV10 relaxation of the film that starts from the table's slab in our DFT code (144 atoms): 204 s on 16 vCPUs (Intel Xeon).", "r²SCAN+rVV10 single point of the film that starts from the table's slab in our DFT code (144 atoms): 101 s on 16 vCPUs (Intel Xeon).", "HSE06 band edges of Ba₄As₂O, at listed points and over the zone, in our DFT code (7 atoms): 14 s on 16 vCPUs (Intel Xeon).", "HSE06 band edges of SiO₂, at listed points and over the zone, in our DFT code (6 atoms): 9 s on 16 vCPUs (AMD EPYC)."]}